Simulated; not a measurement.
{"reaction": "Si(CH3)3(N(CH3)2) + AlH3 → SiH(CH3)2(N(CH3)2) + AlH2(CH3)", "what": "Exchange of ligands in the gas: CH3 on Si changes places with H on the Al of AlH3.", "about": "One reaction of two uncharged molecules in the gas. The first is a precursor for atomic layer or chemical vapour deposition, a fragment of one or the product of its earlier exchanges, and the other a co-reactant, etchant, by-product or radical that it may meet. Such reactions run where doses overlap, and are only analogues of those on a surface. The reaction was listed by rule, so the same pair may react faster in another way, and its molecules may never have been made. Each is taken as a monomer, though some, such as BH3 and many of Al's, dimerise. Formulas show which atoms are joined, and no multiple bonds.", "method": {"program": "PySCF 2.15.1, in Gaussian basis sets with density fitting. Elements beyond Kr have scalar-relativistic core potentials, and lighter ones no relativity.", "search": "The learned potential OrbMol-v2 searched each molecule's shapes, conformers and spins. It sought the path from random guesses with the bonds half made, and by drawing the free molecules together, and followed each saddle down on both sides. Isomers of one complex are taken to interconvert freely.", "structures": "The lowest few forms of each molecule and the lowest path's saddles were relaxed in ωB97X-D3(BJ), in def2-TZVP with def2-SVP on C and H. So were that path's intermediates, and the reactants' complex and the deepest one where the potential binds them by over 34 kJ/mol, in one whole spin. That functional also gave the harmonic vibrations (by finite differences), the dipoles, the Mayer bond orders and the Hirshfeld charges, whose free atoms are spherical, spin-restricted Hartree–Fock ones.", "energies": "Single points on those structures in def2-TZVPD, with no counterpoise correction. ωB97M-V is the main method, and each molecule has the spin that is lowest in it. Open shells are unrestricted, and so is a singlet saddle, pair's complex or molecule with a partly filled d shell, where ωB97X-D3(BJ) finds that lower. Those states were tested for stability only in that functional, from which the others start. The d⁰ molecules of Cr, Ru and Os were tested too, unless a doubt says otherwise, but are taken as open shells only where all four functionals prefer that by 8 kJ/mol or more, since exact exchange favours it. Other singlet molecules are restricted and untested. r²SCAN has no exact exchange, and usually puts barriers too low. Spin–orbit coupling is left out, but for the levels of free O, OH and halogen atoms, which are from separate first-order PBE0 runs in our DFT code.", "CCSD(T)": "On restricted Hartree–Fock orbitals with a frozen core, in def2-TZVPP, plus MP2's change on going to def2-QZVPP. It isn't extrapolated to a complete basis. Transition metals' outer s and p shells, and the d shells of Ga to Br and In to I, are correlated in these valence bases with no counterpoise correction, which overbinds their saddles and complexes (by up to 26 kJ/mol, or 39%, in a few tests in MP2).", "thermal_terms": "Ideal gases at 1 bar, of rigid rotors with unscaled harmonic vibrations, each in one conformer. The entropy of modes under about 100 cm⁻¹ is damped by Grimme's formula. All the methods share these terms.", "rates": "Transition-state theory from the free reactants over each saddle, with Eckart's tunnelling. That is in series with their meeting, as hard spheres 5 Å across, and with the products' parting, by detailed balance with such a meeting (or for a single product, with its falling apart at kT/h). They're forward rates, in the limit of high pressure, with any complex in a steady state. An error of 10 kJ/mol changes one eightfold at 300 °C. The shared entropies' error can be tenfold too, and isn't in the spread."}, "known_errors": ["Against measurements on small molecules, ωB97M-V missed three of our five marks. Its reaction enthalpies are off by 7 kJ/mol on average (8%) in 27 cases with no transition metal, which passed, and by 20 (24%) in 14 with one, which missed. Its 16 rates of abstraction are off threefold on average, which passed. Its 12 other rates are off twentyfold, and their changes between like cases by 106%, which missed. The worst are its only two of transition metals: Ti(NMe2)4 with NH3 is ten million times too slow, for no known reason, and Fe(CO)4 with H2, which changes spin, 20,000 times too fast. Its 20 activation energies are off by 7 kJ/mol (42%), which missed. In that order CCSD(T), which lacks that Ti case, is off by 6%, 16%, elevenfold, eightfold and 21%. Four more cases have no calculated rate. Nearly all the rates are of silanes and germanes, and none is of Mo, W, Ru, Rh or Ir, nor of an exchange between centres, a silylation, an addition to an oxo or a transfer of O.", "In 47 random cases with a rate, most of them small, a separate search from other random starts gave one over ten times higher in 1 (2%), by 300,000 times, and over ten times lower in 2.", "DFT refines only the potential's lowest saddle for a stage, unless that fails. "], "molecules": {"Si(CH3)3(N(CH3)2)": {"spin": "singlet", "reacting_bonds": ["Si–C 1.87 Å, order 1.13"], "charges_e": ["Si +0.41"], "dipole_D": 0.31, "symmetry_number": 1}, "AlH3": {"spin": "singlet", "reacting_bonds": ["Al–H 1.59 Å, order 0.95"], "charges_e": ["Al +0.49"], "dipole_D": 0.0, "symmetry_number": 6}, "SiH(CH3)2(N(CH3)2)": {"spin": "singlet", "reacting_bonds": ["Si–H 1.49 Å, order 0.94"], "charges_e": ["Si +0.39"], "dipole_D": 0.85, "symmetry_number": 1}, "AlH2(CH3)": {"spin": "singlet", "reacting_bonds": ["Al–C 1.95 Å, order 1.07"], "charges_e": ["Al +0.52"], "dipole_D": 0.82, "symmetry_number": 2}}, "reaction_enthalpy_at_298_K_kJ_mol": {"ωB97M-V": 3.5, "PW6B95-D3(BJ)": 0.6, "PBE0-D3(BJ)": 2.0, "r²SCAN-D4": 0.8, "CCSD(T)": 3.5, "range": "2.9 kJ/mol, of values near zero", "signs": "too near zero to tell"}, "of_which_zero_point_kJ_mol": 2.6, "reaction_entropy_at_298_K_J_mol_K": 33.5, "ωB97M-V_reaction_free_energy_at_1_bar_kJ_mol": {"100 °C": -8.7, "200 °C": -11.6, "300 °C": -14.3, "400 °C": -17.0}, "paths": [{"whole_spin": "singlet", "tries": 176, "path": "The lowest found. A lower one may exist.", "stages": [{"saddle_between": "the reactants' complex and the products' complex, by descents on the potential, whose saddle is like this one", "imaginary_mode_cm-1": "181i", "enthalpy_over_the_free_reactants_at_298_K_kJ_mol": {"ωB97M-V": 66.5, "PW6B95-D3(BJ)": 53.6, "PBE0-D3(BJ)": 54.4, "r²SCAN-D4": 55.2, "CCSD(T)": 68.6, "range": "15.0 kJ/mol, 25% of their mean size", "signs": "agree"}, "of_which_zero_point_kJ_mol": 17.8, "entropy_at_298_K_J_mol_K": -194.1, "parting": ["Si–C 2.06 Å, order 0.78", "Al–H 2.13 Å, order 0.17"], "forming": ["Si–H 1.59 Å, order 0.69", "Al–C 2.19 Å, order 0.46"], "other_bonds_between_the_two": ["N–Al 1.97 Å, order 0.60", "Si–Al 2.50 Å, order 0.27"], "charge_on_the_first_reactants_atoms_e": 0.14, "structure_Å": "C 0.00 0.00 0.00; H -0.57 0.64 -0.69; H 0.12 0.54 0.94; H 1.00 -0.19 -0.43; N -0.73 -1.26 0.22; C -1.01 -1.92 -1.06; H -1.64 -1.28 -1.70; H -1.55 -2.86 -0.87; H -0.08 -2.14 -1.61; Si -0.17 -2.43 1.56; C 0.66 -4.09 1.19; H 1.76 -4.07 1.17; H 0.28 -4.51 0.24; H 0.35 -4.81 1.98; C -1.24 -1.79 3.21; H -2.32 -1.93 3.43; H -0.86 -0.92 3.77; H -0.83 -2.70 3.69; C 1.38 -1.52 2.21; H 1.78 -2.10 3.06; H 1.23 -0.49 2.56; H 2.17 -1.52 1.44; Al -2.29 -1.11 1.42; H -1.58 -3.11 1.23; H -3.66 -1.80 1.00; H -2.36 0.44 1.81"}], "lowest_complexes_found": [{"what": "the reactants' complex", "enthalpy_over_the_free_reactants_at_298_K_kJ_mol": {"ωB97M-V": -126.2, "PW6B95-D3(BJ)": -126.1, "PBE0-D3(BJ)": -126.2, "r²SCAN-D4": -128.0, "range": "1.9 kJ/mol, 2% of their mean size", "signs": "agree"}, "entropy_at_298_K_J_mol_K": -171.0, "parting": ["Si–C 1.86 Å, order 1.20", "Al–H 1.61 Å, order 0.94"], "forming": ["Si–H 3.28 Å, order 0.00", "Al–C 3.43 Å, order 0.00"], "other_bonds_between_the_two": ["N–Al 2.04 Å, order 0.51"], "charge_on_the_first_reactants_atoms_e": 0.32}]}], "rates": {"°C": [100, 200, 300, 400], "log10_rate_constant_cm3_per_molecule_and_s": {"ωB97M-V": [-25.8, -23.6, -22.1, -21.1], "PW6B95-D3(BJ)": [-24.0, -22.2, -21.0, -20.1], "PBE0-D3(BJ)": [-24.1, -22.3, -21.0, -20.1], "r²SCAN-D4": [-24.2, -22.4, -21.1, -20.2], "CCSD(T)": [-26.1, -23.8, -22.3, -21.2], "range": [2.1, 1.6, 1.3, 1.1]}, "ωB97M-V_log10_chance_per_collision": [-16.5, -14.3, -12.9, -11.9], "ωB97M-V_limited_at_300_°C_by": "a saddle", "ωB97M-V_tunnelling_factor_at_the_highest_saddle": [1.0, 1.0, 1.0, 1.0]}, "run_times": ["search over shapes, conformers and spins, with the learned potential OrbMol-v2, 4 runs (4 to 22 atoms): 13 to 74 s each on 4 vCPUs (AMD EPYC, Intel Xeon).", "ωB97X-D3(BJ) relaxations and vibrations, and single points in four functionals, in PySCF, 2 runs (19 to 22 atoms): 431 to 660 s each on 8 vCPUs (AMD EPYC).", "ωB97X-D3(BJ) relaxations and vibrations, and single points in four functionals, in PySCF, 2 runs (4 to 7 atoms): 15 to 45 s each on 4 vCPUs (AMD EPYC).", "search for a reaction's path, with the learned potential OrbMol-v2, 2 runs (26 atoms): 622 to 787 s each on 16 vCPUs (Intel Xeon).", "ωB97X-D3(BJ) saddle search and vibrations, and single points in four functionals, in PySCF (26 atoms): 2,069 s on 8 vCPUs (Intel Xeon).", "ωB97X-D3(BJ) relaxation of a complex, its vibrations, and single points in four functionals, in PySCF (26 atoms): 1,899 s on 8 vCPUs (AMD EPYC).", "CCSD(T) in a triple-zeta basis, and MP2 in that and a quadruple-zeta one, in PySCF, 2 runs (22 to 26 atoms): 2,165 to 5,297 s each on 32 vCPUs (AMD EPYC).", "CCSD(T) in a triple-zeta basis, and MP2 in that and a quadruple-zeta one, in PySCF, 2 runs (4 to 7 atoms): 7 to 32 s each on 4 vCPUs (AMD EPYC).", "CCSD(T) in a triple-zeta basis, and MP2 in that and a quadruple-zeta one, in PySCF (19 atoms): 1,846 s on 16 vCPUs (Intel Xeon)."]}